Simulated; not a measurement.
{"reaction": "InF3 + AlCl3 → InClF2 + AlCl2F", "what": "Exchange of ligands in the gas: F on In changes places with Cl on the Al of AlCl3.", "about": "One reaction of two uncharged molecules in the gas. The first is a precursor for atomic layer or chemical vapour deposition, a fragment of one or the product of its earlier exchanges, and the other a co-reactant, etchant, by-product or radical that it may meet. Such reactions run where doses overlap, and are only analogues of those on a surface. The reaction was listed by rule, so the same pair may react faster in another way, and its molecules may never have been made. Each is taken as a monomer, though some, such as BH3 and many of Al's, dimerise. Formulas show which atoms are joined, and no multiple bonds.", "method": {"program": "PySCF 2.15.1, in Gaussian basis sets with density fitting. Elements beyond Kr have scalar-relativistic core potentials, and lighter ones no relativity.", "search": "The learned potential OrbMol-v2 searched each molecule's shapes, conformers and spins. It sought the path from random guesses with the bonds half made, and by drawing the free molecules together, and followed each saddle down on both sides. Isomers of one complex are taken to interconvert freely.", "structures": "The lowest few forms of each molecule and the lowest path's saddles were relaxed in ωB97X-D3(BJ), in def2-TZVP with def2-SVP on C and H. So were that path's intermediates, and the reactants' complex and the deepest one where the potential binds them by over 34 kJ/mol, in one whole spin. That functional also gave the harmonic vibrations (by finite differences), the dipoles, the Mayer bond orders and the Hirshfeld charges, whose free atoms are spherical, spin-restricted Hartree–Fock ones.", "energies": "Single points on those structures in def2-TZVPD, with no counterpoise correction. ωB97M-V is the main method, and each molecule has the spin that is lowest in it. Open shells are unrestricted, and so is a singlet saddle, pair's complex or molecule with a partly filled d shell, where ωB97X-D3(BJ) finds that lower. Those states were tested for stability only in that functional, from which the others start. The d⁰ molecules of Cr, Ru and Os were tested too, unless a doubt says otherwise, but are taken as open shells only where all four functionals prefer that by 8 kJ/mol or more, since exact exchange favours it. Other singlet molecules are restricted and untested. r²SCAN has no exact exchange, and usually puts barriers too low. Spin–orbit coupling is left out, but for the levels of free O, OH and halogen atoms, which are from separate first-order PBE0 runs in our DFT code.", "CCSD(T)": "On restricted Hartree–Fock orbitals with a frozen core, in def2-TZVPP, plus MP2's change on going to def2-QZVPP. It isn't extrapolated to a complete basis. Transition metals' outer s and p shells, and the d shells of Ga to Br and In to I, are correlated in these valence bases with no counterpoise correction, which overbinds their saddles and complexes (by up to 26 kJ/mol, or 39%, in a few tests in MP2).", "thermal_terms": "Ideal gases at 1 bar, of rigid rotors with unscaled harmonic vibrations, each in one conformer. The entropy of modes under about 100 cm⁻¹ is damped by Grimme's formula. All the methods share these terms.", "rates": "Transition-state theory from the free reactants over each saddle, with Eckart's tunnelling. That is in series with their meeting, as hard spheres 5 Å across, and with the products' parting, by detailed balance with such a meeting (or for a single product, with its falling apart at kT/h). They're forward rates, in the limit of high pressure, with any complex in a steady state. An error of 10 kJ/mol changes one eightfold at 300 °C. The shared entropies' error can be tenfold too, and isn't in the spread."}, "known_errors": ["Against measurements on small molecules, ωB97M-V missed three of our five marks. Its reaction enthalpies are off by 7 kJ/mol on average (8%) in 27 cases with no transition metal, which passed, and by 20 (24%) in 14 with one, which missed. Its 16 rates of abstraction are off threefold on average, which passed. Its 12 other rates are off twentyfold, and their changes between like cases by 106%, which missed. The worst are its only two of transition metals: Ti(NMe2)4 with NH3 is ten million times too slow, for no known reason, and Fe(CO)4 with H2, which changes spin, 20,000 times too fast. Its 20 activation energies are off by 7 kJ/mol (42%), which missed. In that order CCSD(T), which lacks that Ti case, is off by 6%, 16%, elevenfold, eightfold and 21%. Four more cases have no calculated rate. Nearly all the rates are of silanes and germanes, and none is of Mo, W, Ru, Rh or Ir, nor of an exchange between centres, a silylation, an addition to an oxo or a transfer of O.", "In 47 random cases with a rate, most of them small, a separate search from other random starts gave one over ten times higher in 1 (2%), by 300,000 times, and over ten times lower in 2.", "DFT refines only the potential's lowest saddle for a stage, unless that fails. "], "molecules": {"InF3": {"spin": "singlet", "reacting_bonds": ["In–F 1.92 Å, order 0.91"], "charges_e": ["In +0.99"], "dipole_D": 0.01, "symmetry_number": 6}, "AlCl3": {"spin": "singlet", "reacting_bonds": ["Al–Cl 2.07 Å, order 1.27"], "charges_e": ["Al +0.54"], "dipole_D": 0.0, "symmetry_number": 6}, "InClF2": {"spin": "singlet", "reacting_bonds": ["In–Cl 2.27 Å, order 1.09"], "charges_e": ["In +0.87"], "dipole_D": 1.14, "symmetry_number": 2}, "AlCl2F": {"spin": "singlet", "reacting_bonds": ["Al–F 1.64 Å, order 1.15"], "charges_e": ["Al +0.64"], "dipole_D": 0.42, "symmetry_number": 2}}, "reaction_enthalpy_at_298_K_kJ_mol": {"ωB97M-V": -84.6, "PW6B95-D3(BJ)": -85.8, "PBE0-D3(BJ)": -83.4, "r²SCAN-D4": -83.4, "CCSD(T)": -88.3, "range": "4.9 kJ/mol, 6% of their mean size", "signs": "agree"}, "of_which_zero_point_kJ_mol": 0.9, "reaction_entropy_at_298_K_J_mol_K": 15.8, "ωB97M-V_reaction_free_energy_at_1_bar_kJ_mol": {"100 °C": -90.5, "200 °C": -92.0, "300 °C": -93.6, "400 °C": -95.1}, "paths": [{"whole_spin": "singlet", "tries": 64, "path": "The lowest found. A lower one may exist.", "stages": [{"no_barrier": "On the potential the free reactants can fall together into an intermediate with both the old and the new bonds with no barrier. ωB97X-D3(BJ) single points at 23 places on that approach, from +0 to -238 kJ/mol over those molecules in their lowest spins, show none over 4 kJ/mol, though one between two of them wouldn't show, and that functional and basis tend to bind more than ωB97M-V does."}, {"no_barrier": "On the potential the free products can fall together into an intermediate with both the old and the new bonds with no barrier. ωB97X-D3(BJ) single points at 22 places on that approach, from +0 to -152 kJ/mol over those molecules in their lowest spins, show none over 4 kJ/mol, though one between two of them wouldn't show, and that functional and basis tend to bind more than ωB97M-V does."}], "lowest_complexes_found": [{"what": "the products' complex", "enthalpy_over_the_free_reactants_at_298_K_kJ_mol": {"ωB97M-V": -295.9, "PW6B95-D3(BJ)": -295.9, "PBE0-D3(BJ)": -291.5, "r²SCAN-D4": -297.6, "range": "6.1 kJ/mol, 2% of their mean size", "signs": "agree"}, "entropy_at_298_K_J_mol_K": -154.4, "parting": ["In–F 4.14 Å, order 0.00", "Al–Cl 4.67 Å, order 0.00"], "forming": ["In–Cl 2.27 Å, order 1.11", "Al–F 1.64 Å, order 1.15"], "other_bonds_between_the_two": ["In–Cl 2.45 Å, order 0.54", "F–Al 1.76 Å, order 0.74"], "charge_on_the_first_reactants_atoms_e": -0.09}, {"what": "an intermediate with both the old and the new bonds", "enthalpy_over_the_free_reactants_at_298_K_kJ_mol": {"ωB97M-V": -209.2, "PW6B95-D3(BJ)": -208.2, "PBE0-D3(BJ)": -205.9, "r²SCAN-D4": -211.9, "range": "6.0 kJ/mol, 3% of their mean size", "signs": "agree"}, "entropy_at_298_K_J_mol_K": -157.7, "parting": ["In–F 2.14 Å, order 0.30", "Al–Cl 2.29 Å, order 0.70"], "forming": ["In–Cl 2.43 Å, order 0.56", "Al–F 1.76 Å, order 0.75"], "charge_on_the_first_reactants_atoms_e": -0.01}]}], "rates": {"no_saddle": "The methods enter only by the reaction's free energy, so their agreement says nothing of the rate's error.", "°C": [100, 200, 300, 400], "log10_rate_constant_cm3_per_molecule_and_s": {"hard spheres": [-9.6, -9.5, -9.5, -9.5]}, "ωB97M-V_log10_chance_per_collision": [0.0, 0.0, 0.0, 0.0], "ωB97M-V_limited_at_300_°C_by": "the reactants' meeting, so this is only a ceiling, and the need to line up can make the real rate far lower"}, "doubts": ["Some of these results are doubtful; see the notes after them."], "notes_on_the_results": {"doubts": ["At 100 °C and 1 bar a complex's free energy in ωB97M-V is 147 kJ/mol under both the free reactants' and the products'. So once collisions have cooled it the pair can be held there, and the products may come far more slowly than this rate, which counts only free reactants."]}, "run_times": ["search over shapes, conformers and spins, with the learned potential OrbMol-v2, 4 runs (4 atoms): 11 to 21 s each on 4 vCPUs (AMD EPYC).", "ωB97X-D3(BJ) relaxations and vibrations, and single points in four functionals, in PySCF, 4 runs (4 atoms): 51 to 91 s each on 4 vCPUs (AMD EPYC).", "search for a reaction's path, with the learned potential OrbMol-v2 (8 atoms): 120 s on 16 vCPUs (Intel Xeon).", "ωB97X-D3(BJ) single points along a path, in PySCF, 2 runs (8 atoms): 308 to 352 s each on 8 vCPUs (AMD EPYC, Intel Xeon).", "ωB97X-D3(BJ) relaxation of a complex, its vibrations, and single points in four functionals, in PySCF, 2 runs (8 atoms): 536 to 554 s each on 8 vCPUs (AMD EPYC).", "CCSD(T) in a triple-zeta basis, and MP2 in that and a quadruple-zeta one, in PySCF, 3 runs (4 atoms): 62 to 81 s each on 4 vCPUs (AMD EPYC).", "CCSD(T) in a triple-zeta basis, and MP2 in that and a quadruple-zeta one, in PySCF (4 atoms): 62 s on 8 vCPUs (AMD EPYC)."]}